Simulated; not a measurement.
{"property": "ideal shear strength", "host": "Co", "host_structure": "fcc", "load": "shear on (1 1 1) along [1 -1 0]", "series": ["Ideal strengths of fcc Co", "The ideal strength of fcc crystals in shear on (1 1 1) along [1 -1 0]"], "definition": "The crystal's (1 1 1) planes, whose normal is z, are sheared evenly towards [1 -1 0], which is x, with its atoms and the other five stresses relaxed. The ideal strength is the first peak of the true stress against the engineering strain, along a path that keeps the cell's periodicity and the symmetry that the load leaves. It is an upper bound for a crystal with no defects, and real ones usually fail far below it.", "method": "PBEsol, r²SCAN and RPBE each relaxed the crystal and followed its own path, in VASP 6.6.1 (a patched build), in a cell of 1 atom with 27,000 k-points and Methfessel–Paxton smearing of 0.16 eV. All values are from plane waves to 600 eV and the PAW dataset Co_sv_GW. Stresses were corrected for the basis's Pulay stress. An optimiser of ours relaxed whatever the load's symmetry leaves free, until what was left should change the stress by about 1% or 0.02 GPa, though a point, even the peak, can be some 6% high where the crystal is about to give way. The highest point was then nudged, within that symmetry, and relaxed again more tightly. A fall of under 2% or 0.12 GPa isn't counted as a peak. The peak is the highest calculated point, so its strain can be off by half a step, and its stress can be about 2% low. The runs had collinear spin, from a ferromagnetic start. PBEsol's path was tested near its highest stress, and further back if it was unstable there. The test took the phonons by finite displacements (Phonopy), at the 16 wavevectors of a supercell of 16 atoms with 500 k-points, and long waves in every direction from the elastic constants under that stress. It misses instabilities at other wavevectors, and any that has healed by that strain. Wavevectors are in the conventional cell's reciprocal vectors. There is no spin–orbit coupling, zero-point motion or temperature.", "known_errors": "On the cases calculated so far, the main method missed its check against published measurements, most of them taken from abstracts or at second hand: a crystal's lowest limit in shear differed from the stress at an indenter's first pop-in by 38% (1.9 GPa) at the median of 22 crystals, and was the higher in 12, and the order was right in 83% of the pairs whose measurements differ by over 30%. In a sample of cases, a finer k-mesh with less smearing moved most peaks by under 1%, but several metals' by up to 7%. Where a curve pauses, the mesh can also decide whether that pause counts as the first peak, and so change the value severalfold. Single points in a second code, our DFT code, on the same structures gave most peak stresses within 2%, and all over 1 GPa within 6%. A metal's first slope is less certain than its peak. r²SCAN overstates ferromagnetic metals' moments, so PBEsol is the main method here.", "peak_stress_GPa": {"PBEsol": 7.36, "r2SCAN": 5.67, "RPBE": 4.8}, "agreement": "The methods span 2.56 GPa, or 43% of their mean size.", "strain_at_the_peak_percent": {"PBEsol": 14.0, "r2SCAN": 10.5, "RPBE": 12.2}, "how_the_path_ends": {"PBEsol, r2SCAN and RPBE": "The stress passes through a smooth peak."}, "earlier_instability": "In PBEsol no tested phonon or long wave is clearly unstable at a strain of 12.2%, where the stress is 98% of its highest.", "peak_stress_over_modulus_under_this_load_PBEsol": 0.081, "unstrained_crystal": {"space_group": "Fm-3m (225)", "conventional_cell_to_which_the_indices_refer": {"PBEsol": {"a_ang": 3.468}, "r2SCAN": {"a_ang": 3.511}, "RPBE": {"a_ang": 3.555}}, "modulus_under_this_load_from_the_elastic_constants_PBEsol_GPa": 91, "the_same_from_a_parabola_through_the_path's_first_three_points_PBEsol_GPa": 93, "structure_PBEsol": {"cell_ang": [[-1.226, -0.708, 2.002], [1.226, -0.708, 2.002], [0.0, 1.416, 2.002]], "atoms_ang": ["Co 0.000 0.000 0.000"]}}, "path_PBEsol": {"columns": ["strain_percent", "stress_GPa", "energy_meV_per_atom", "volume_change_percent", "strain_along_z_percent", "the_Co–Co_bond_that_stretches_most_ang", "moment_muB_per_cell"], "rows": ["0.0 | 0.0 | 0.0 | 0.0 | 0.0 | 2.452 | 1.61", "1.4 | 1.26 | 0.6 | 0.0 | 0.0 | 2.465 | 1.61", "3.5 | 3.03 | 3.6 | 0.1 | 0.1 | 2.486 | 1.61", "7.0 | 5.29 | 13.3 | 0.2 | 0.2 | 2.525 | 1.62", "10.5 | 6.79 | 27.5 | 0.4 | 0.3 | 2.567 | 1.62", "12.2 | 7.22 | 35.7 | 0.5 | 0.4 | 2.59 | 1.63", "14.0 | 7.36 | 44.4 | 0.7 | 0.4 | 2.614 | 1.64", "17.5 | 7.08 | 61.8 | 0.9 | 0.5 | 2.663 | 1.65"]}, "tests_of_stability_PBEsol": {"columns": ["strain_percent", "lowest_phonon", "stiffness_of_the_softest_long_wave_GPa"], "rows": ["12.2 | 2.99 THz at q = (0, 0.5, 0.5) | 21.8"]}, "path_r2SCAN_strain_percent_and_stress_GPa": "0.0 0.0; 1.4 1.04; 3.5 2.57; 7.0 4.57; 8.8 5.27; 10.5 5.67; 11.4 5.65; 12.2 5.0; 14.0 1.13", "path_RPBE_strain_percent_and_stress_GPa": "0.0 0.0; 1.4 1.0; 3.5 2.39; 7.0 4.06; 10.5 4.69; 11.4 4.75; 12.2 4.8; 14.0 4.77; 17.5 3.89", "at_the_highest_stress_PBEsol": {"space_group": "P-1 (2)", "stresses_xx_yy_zz_yz_xz_xy_GPa_tension_positive": [0.0, 0.0, 0.0, 0.0, 7.36, 0.0], "bonds_in_the_cell_with_their_lengths_unstrained_and_here_ang": ["1 Co–Co: 2.45 to 2.61", "1 Co–Co: 2.45 to 2.53", "1 Co–Co: 2.45 to 2.44", "1 Co–Co: 2.45 to 2.42", "1 Co–Co: 2.45 to 2.41", "1 Co–Co: 2.45 to 2.38"], "structure": {"cell_ang": [[-0.973, -0.825, 2.011], [1.451, -0.825, 2.011], [0.362, 1.328, 2.011]], "atoms_ang": ["Co 0.000 0.000 0.000"]}}, "run_times": ["PBEsol relaxation of the crystal, in VASP (1 atoms): 132 s on 16 vCPUs (AMD EPYC).", "PBEsol relaxations along the path, in VASP, 8 runs (1 atoms): 1,875 to 3,785 s each on 16 vCPUs (AMD EPYC, Intel Xeon).", "PBEsol phonons and stiffness of the unstrained crystal, in VASP (32 atoms): 4,375 s on 32 vCPUs (AMD EPYC).", "PBEsol phonons and stiffness of the strained crystal, in VASP (16 atoms): 18,251 s on 32 vCPUs (AMD EPYC).", "r²SCAN relaxation of the crystal, in VASP (1 atoms): 196 s on 16 vCPUs (AMD EPYC).", "r²SCAN relaxations along the path, in VASP, 9 runs (1 atoms): 4,065 to 10,241 s each on 16 vCPUs (AMD EPYC, Intel Xeon).", "RPBE relaxation of the crystal, in VASP (1 atoms): 104 s on 16 vCPUs (AMD EPYC).", "RPBE relaxations along the path, in VASP, 9 runs (1 atoms): 2,356 to 3,828 s each on 16 vCPUs (AMD EPYC)."]}